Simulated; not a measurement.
{"material": "I-42m Ag₂ZnSnS₄(001) on Fm-3m K₂Pt(110)", "family": "junctions of semiconductors and insulators", "design": {"substrate": "K2Pt", "film": "Ag2ZnSnS4", "fit": 1}, "method": "One abrupt interface between two stoichiometric slabs in vacuum, at 0 K, with the film strained to the substrate. Indices are on the axes of each space group's standard setting. Each crystal was relaxed beforehand in r²SCAN+rVV10 in VASP. The learned potential PET-MAD ranked its faces and endings, and with D3 chose the arrangement, and but for magnetic metals and some other magnets set the film's thinning and inner displacements and each slab's far face, which DFT holds as they are. r²SCAN+rVV10 in our DFT code (PAW, 480 eV, dipole correction) relaxed up to 6 Å on each side of the interface, and the same atoms of each slab alone, for up to three pairs of endings. The values are those of the pair with the highest work of separation less the cost of its two cuts, which is the potential's less what the bare slabs gain in DFT. Band edges are those of the unstrained bulk crystals in HSE06, plus any spin–orbit shift from r²SCAN in VASP, lined up by the atoms' potentials in each slab's middle, and followed to the interface along any field there.", "check_against_measurements": {"summary": "The valence offsets were compared with published measurements on 103 pairs, whatever face was measured, and the conduction offsets on 40, many of them derived from measured gaps. They were 0.91 and 0.93 eV off (root mean square). Half of the valence offsets were within 0.38 eV, but 19 missed by over 1 eV, and the worst by 3.9 eV. Sorted afterwards, those with a face that is said to be made neutral by a partly filled plane, or with a warning of a field, did no better than predicting no change, and those with a gap of over 6 eV were about 1.2 eV off. The work and the dipole are unchecked. About a fifth of the library was added after this comparison: most of its magnets, ordered alloys and semimetals, every crystal of over 24 atoms, and those with Pr, Nd or a noble gas.", "properties": {"valence offset": {"bar": "missed, with a mean error in a change of 0.92 eV, against a bar of 0.35 and 1.76 for predicting no change", "least_change_taken_as_resolved": "0.95 eV"}, "conduction offset": {"bar": "missed, with a mean error in a change of 0.70 eV, against a bar of 0.35 and 1.42 for predicting no change", "least_change_taken_as_resolved": "0.95 eV"}}}, "warnings": ["Nothing tests how far the two crystals would react in time, or whether this interface could be grown. Other faces, endings or oxygen contents can give very different values."], "caution": "Some of these results are doubtful; see the notes after them.", "substrate": {"formula": "K2Pt", "space_group": "Fm-3m", "lattice_lengths_A": [7.495, 7.495, 7.495], "face": "(110)", "cells_in_the_ending": 1, "outer_planes_before_relaxing": "K₂Pt, K₂Pt at 2.6 Å", "on_the_relaxed_bare_face": "each element's outermost atom lies at a depth of 0.0 Å for K and 0.2 Å for Pt", "hse06_gap_eV": 1.82, "r2scan_rvv10_gap_without_spin_orbit_coupling_eV": 1.55, "spin_orbit_coupling_included": true, "bare_ionisation_energy_eV": 3.68, "bare_electron_affinity_eV": 1.86}, "film": {"formula": "Ag2ZnSnS4", "space_group": "I-42m", "lattice_lengths_A": [5.451, 5.451, 12.152], "face": "(001)", "cells_in_the_ending": 1, "outer_planes_before_relaxing": "Ag, S₂ at 1.6 Å (the cut goes through a plane of Ag₂, and leaves it partly filled, with Ag)", "on_the_relaxed_bare_face": "each element's outermost atom lies at a depth of 0.0 Å for Ag, 0.5 Å for S, 1.8 Å for Zn and 1.9 Å for Sn", "note": "The lattice lengths are the unstrained crystal's, and the bare levels the strained film's.", "hse06_gap_eV": 1.32, "r2scan_rvv10_gap_without_spin_orbit_coupling_eV": 0.64, "spin_orbit_coupling_included": true, "bare_ionisation_energy_eV": 5.55, "bare_electron_affinity_eV": 4.22}, "fit": "4 cells of Ag₂ZnSnS₄(001) on 3 of K₂Pt(110), with [1-10] along [001], in 119.2 Å² and 209 atoms; the film is strained by +3.1% and −2.8% in the plane and −0.3% along its normal", "values": {"valence_offset_eV": -0.76, "conduction_offset_eV": -1.26, "work_of_separation_J_per_m2": 0.86, "shortest_distance_across_A": 2.59, "interface_dipole_eV": 1.11, "alignment": "staggered (type II), with the lower conduction edge in Ag₂ZnSnS₄ and the higher valence edge in K₂Pt"}, "standard_errors": {}, "definitions": {"valence_offset_eV": "The film's valence edge less the substrate's.", "conduction_offset_eV": "The film's conduction edge less the substrate's.", "work_of_separation_J_per_m2": "The energy to part the interface into two relaxed slabs, with the film still strained.", "shortest_distance_across_A": "The shortest distance between an atom of the substrate and one of the film.", "interface_dipole_eV": "How far joining raises the film's levels against the substrate's, from where a common vacuum level puts them."}, "search": ["the learned potential PET-MAD, with D3's dispersion, relaxed 32 placings, and has a work of separation of 0.95 J/m² for this one", "K₂Pt ends, before relaxing and in one cell of its face, in K₂Pt, K₂Pt at 2.6 Å", "Ag₂ZnSnS₄ ends, before relaxing and in one cell of its face, in Ag, S₂ at 1.6 Å (the cut goes through a plane of Ag₂, and leaves it partly filled, with Ag)"], "other_endings": [], "bonding": "shortest distance across 2.59 Å (Ag–Pt, the film's atom first); contacts within 1.17 times their covalent radii and 0.7 Å of both atoms' shortest: Ag–Pt 3.4 per nm² at 2.59–2.61 Å, Ag–K 3.4 per nm² at 3.10–3.18 Å, S–K 12.6 per nm² at 3.27–3.57 Å, Zn–K 0.8 per nm² at 3.70 Å, Sn–K 0.8 per nm² at 3.85 Å", "structure": {"cell_A": [[0.0, 7.495, 0.0], [-15.9, 0.0, 0.0], [0.0, 0.0, 60.48]], "symbols": "K K Pt K K Pt K K Pt K K Pt K K Pt K K Pt K K Pt K K Pt K K Pt K K Pt K K Pt K K Pt K K Pt K K Pt K K Pt K K Pt K K Pt K K Pt K K Pt K K Pt K K Pt K K Pt K K Pt K K Pt K K Pt K K Pt K K Pt Ag S S Zn Sn S S Ag Ag S S Zn Sn S S Ag Ag S S Zn Sn S S Ag Ag S S Zn Sn S S Ag Ag S S Zn Sn S S Ag Ag S S Zn Sn S S Ag Ag S S Zn Sn S S Ag Ag S S Zn Sn S S Ag Ag S S Zn Sn S S Ag Ag S S Zn Sn S S Ag Ag S S Zn Sn S S Ag Ag S S Zn Sn S S Ag Ag S S Zn Sn S S Ag Ag S S Zn Sn S S Ag Ag S S Zn Sn S S Ag Ag S S Zn Sn S S Ag", "substrate_atoms": 81, "positions_from_the_learned_potential_A": [[-7.95, 1.77, 7.54], [-7.95, 5.72, 7.54], [-10.61, 7.49, 7.69], [-10.6, 5.61, 10.22], [-10.6, 1.88, 10.21], [-7.96, 3.75, 10.12], [-7.95, 1.87, 12.83], [-7.95, 5.62, 12.83], [-10.6, 0.0, 12.83], [-10.6, 5.62, 15.48], [-10.6, 1.87, 15.48], [-7.95, 3.75, 15.48], [-7.95, 1.87, 18.13], [-7.95, 5.62, 18.13], [-10.6, 0.0, 18.13], [-10.6, 5.62, 20.78], [-10.6, 1.87, 20.78], [-7.95, 3.75, 20.78], [-7.95, 1.87, 23.43], [-7.95, 5.62, 23.43], [-10.6, 0.0, 23.43], [-10.69, 5.59, 26.13], [-10.5, 1.92, 26.2], [-7.99, 3.74, 26.02], [-6.7, 1.74, 29.71], [-8.01, 5.61, 28.8], [-10.61, 7.43, 28.64], [-2.65, 1.77, 7.54], [-2.65, 5.72, 7.54], [-5.31, 7.49, 7.69], [-5.3, 5.61, 10.22], [-5.3, 1.88, 10.21], [-2.66, 3.75, 10.12], [-2.65, 1.87, 12.83], [-2.65, 5.62, 12.83], [-5.3, 0.0, 12.83], [-5.3, 5.62, 15.48], [-5.3, 1.87, 15.48], [-2.65, 3.75, 15.48], [-2.65, 1.87, 18.13], [-2.65, 5.62, 18.13], [-5.3, 0.0, 18.13], [-5.3, 5.62, 20.78], [-5.3, 1.87, 20.78], [-2.65, 3.75, 20.78], [-2.65, 1.87, 23.43], [-2.65, 5.62, 23.43], [-5.3, 0.0, 23.43], [-5.29, 5.33, 25.81], [-5.4, 1.83, 26.0], [-2.66, 3.73, 26.09], [-3.0, 1.86, 28.88], [-2.23, 5.64, 29.03], [-5.13, 7.15, 28.12], [-13.25, 1.77, 7.54], [-13.25, 5.72, 7.54], [-0.01, 7.49, 7.69], [-15.9, 5.61, 10.22], [-0.0, 1.88, 10.21], [-13.25, 3.75, 10.12], [-13.25, 1.87, 12.83], [-13.25, 5.62, 12.83], [0.0, 0.0, 12.83], [0.0, 5.62, 15.48], [0.0, 1.87, 15.48], [-13.25, 3.75, 15.48], [-13.25, 1.87, 18.13], [-13.25, 5.62, 18.13], [0.0, 0.0, 18.13], [0.0, 5.62, 20.78], [0.0, 1.87, 20.78], [-13.25, 3.75, 20.78], [-13.25, 1.87, 23.43], [-13.25, 5.62, 23.43], [0.0, 0.0, 23.43], [-15.86, 5.65, 25.98], [-15.9, 2.14, 25.85], [-13.23, 3.76, 26.06], [-13.17, 1.81, 28.85], [-14.34, 5.65, 29.58], [-0.14, 0.28, 28.13], [-0.6, 5.52, 52.94], [-14.2, 5.55, 52.57], [-14.82, 1.75, 52.57], [-14.51, 7.4, 51.13], [-14.51, 3.65, 51.08], [-0.55, 7.38, 49.74], [-12.57, 7.43, 49.73], [-12.52, 5.53, 48.02], [-0.61, 5.53, 48.01], [-14.52, 1.84, 46.47], [-14.51, 5.48, 46.47], [-14.52, 3.66, 45.03], [-14.52, 7.41, 45.01], [-12.49, 7.4, 43.68], [-0.66, 7.41, 43.67], [-0.6, 5.53, 41.96], [-12.53, 5.53, 41.95], [-14.52, 5.58, 40.41], [-14.51, 1.74, 40.41], [-14.52, 7.41, 38.97], [-14.52, 3.66, 38.96], [-0.56, 7.4, 37.62], [-12.58, 7.41, 37.62], [-12.52, 5.53, 35.91], [-0.61, 5.53, 35.89], [-14.53, 1.96, 34.33], [-14.5, 5.48, 34.37], [-14.51, 3.74, 32.83], [-14.49, 7.46, 32.99], [-12.57, 0.03, 31.51], [-0.63, 7.2, 31.69], [-0.23, 1.75, 30.3], [-8.55, 5.52, 52.94], [-6.25, 5.55, 52.57], [-6.87, 1.75, 52.57], [-6.56, 7.4, 51.13], [-6.56, 3.65, 51.08], [-8.5, 7.38, 49.74], [-4.62, 7.43, 49.73], [-4.57, 5.53, 48.02], [-8.56, 5.53, 48.01], [-6.57, 1.84, 46.47], [-6.56, 5.48, 46.47], [-6.57, 3.66, 45.03], [-6.57, 7.41, 45.01], [-4.54, 7.4, 43.68], [-8.61, 7.41, 43.67], [-8.55, 5.53, 41.96], [-4.58, 5.53, 41.95], [-6.57, 5.58, 40.41], [-6.56, 1.74, 40.41], [-6.57, 7.41, 38.97], [-6.57, 3.66, 38.96], [-8.51, 7.4, 37.62], [-4.63, 7.41, 37.62], [-4.57, 5.53, 35.91], [-8.56, 5.53, 35.89], [-6.59, 1.88, 34.36], [-6.56, 5.39, 34.34], [-6.61, 3.63, 32.83], [-6.58, 7.39, 33.0], [-4.53, 0.13, 31.68], [-8.51, 7.31, 31.53], [-9.82, 1.84, 30.25], [-4.58, 1.77, 52.94], [-2.28, 1.81, 52.57], [-2.9, 5.5, 52.57], [-2.58, 3.65, 51.13], [-2.59, 7.4, 51.08], [-4.53, 3.63, 49.74], [-0.65, 3.68, 49.73], [-0.6, 1.78, 48.02], [-4.58, 1.79, 48.01], [-2.6, 5.58, 46.47], [-2.59, 1.74, 46.47], [-2.6, 7.41, 45.03], [-2.6, 3.66, 45.01], [-0.56, 3.65, 43.68], [-4.63, 3.66, 43.67], [-4.57, 1.78, 41.96], [-0.61, 1.79, 41.95], [-2.6, 1.84, 40.41], [-2.59, 5.48, 40.41], [-2.6, 3.66, 38.97], [-2.6, 7.41, 38.96], [-4.54, 3.65, 37.62], [-0.66, 3.66, 37.62], [-0.6, 1.78, 35.91], [-4.58, 1.79, 35.89], [-2.61, 5.57, 34.36], [-2.57, 1.8, 34.36], [-2.58, 7.43, 32.98], [-2.6, 3.69, 32.86], [-0.57, 3.85, 31.41], [-4.64, 3.55, 31.41], [-5.07, 5.62, 30.25], [-12.53, 1.77, 52.94], [-10.23, 1.81, 52.57], [-10.85, 5.5, 52.57], [-10.53, 3.65, 51.13], [-10.54, 7.4, 51.08], [-12.48, 3.63, 49.74], [-8.6, 3.68, 49.73], [-8.55, 1.78, 48.02], [-12.53, 1.79, 48.01], [-10.55, 5.58, 46.47], [-10.54, 1.74, 46.47], [-10.55, 7.41, 45.03], [-10.55, 3.66, 45.01], [-8.51, 3.65, 43.68], [-12.58, 3.66, 43.67], [-12.52, 1.78, 41.96], [-8.56, 1.79, 41.95], [-10.55, 1.84, 40.41], [-10.54, 5.48, 40.41], [-10.55, 3.66, 38.97], [-10.55, 7.41, 38.96], [-12.49, 3.65, 37.62], [-8.61, 3.66, 37.62], [-8.55, 1.78, 35.91], [-12.53, 1.79, 35.89], [-10.55, 5.63, 34.32], [-10.54, 1.7, 34.32], [-10.55, 7.41, 32.79], [-10.56, 3.67, 32.94], [-8.61, 3.7, 31.44], [-12.52, 3.66, 31.45], [-11.24, 5.44, 30.22]], "relaxed_positions_A": [[-7.95, 1.77, 7.54], [-7.95, 5.72, 7.54], [-10.61, 7.49, 7.69], [-10.6, 5.61, 10.22], [-10.6, 1.88, 10.21], [-7.96, 3.75, 10.12], [-7.95, 1.87, 12.83], [-7.95, 5.62, 12.83], [-10.6, 0.0, 12.83], [-10.6, 5.62, 15.48], [-10.6, 1.87, 15.48], [-7.95, 3.75, 15.48], [-7.95, 1.87, 18.13], [-7.95, 5.62, 18.13], [-10.6, 0.0, 18.13], [-10.6, 5.62, 20.78], [-10.6, 1.87, 20.78], [-7.95, 3.75, 20.78], [-7.95, 1.87, 23.43], [-7.95, 5.62, 23.43], [-10.6, 0.0, 23.43], [-10.67, 5.58, 26.08], [-10.51, 1.89, 26.14], [-7.97, 3.69, 26.12], [-6.68, 1.78, 29.65], [-8.01, 5.6, 28.75], [-10.6, 7.43, 28.62], [-2.65, 1.77, 7.54], [-2.65, 5.72, 7.54], [-5.31, 7.49, 7.69], [-5.3, 5.61, 10.22], [-5.3, 1.88, 10.21], [-2.66, 3.75, 10.12], [-2.65, 1.87, 12.83], [-2.65, 5.62, 12.83], [-5.3, 0.0, 12.83], [-5.3, 5.62, 15.48], [-5.3, 1.87, 15.48], [-2.65, 3.75, 15.48], [-2.65, 1.87, 18.13], [-2.65, 5.62, 18.13], [-5.3, 0.0, 18.13], [-5.3, 5.62, 20.78], [-5.3, 1.87, 20.78], [-2.65, 3.75, 20.78], [-2.65, 1.87, 23.43], [-2.65, 5.62, 23.43], [-5.3, 0.0, 23.43], [-5.29, 5.31, 25.79], [-5.39, 1.78, 25.98], [-2.65, 3.73, 26.14], [-2.99, 1.84, 28.79], [-2.22, 5.62, 28.92], [-5.15, 7.12, 28.15], [-13.25, 1.77, 7.54], [-13.25, 5.72, 7.54], [-0.01, 7.49, 7.69], [-15.9, 5.61, 10.22], [-0.0, 1.88, 10.21], [-13.25, 3.75, 10.12], [-13.25, 1.87, 12.83], [-13.25, 5.62, 12.83], [0.0, 0.0, 12.83], [0.0, 5.62, 15.48], [0.0, 1.87, 15.48], [-13.25, 3.75, 15.48], [-13.25, 1.87, 18.13], [-13.25, 5.62, 18.13], [0.0, 0.0, 18.13], [0.0, 5.62, 20.78], [0.0, 1.87, 20.78], [-13.25, 3.75, 20.78], [-13.25, 1.87, 23.43], [-13.25, 5.62, 23.43], [0.0, 0.0, 23.43], [-15.85, 5.67, 25.96], [-15.89, 2.15, 25.82], [-13.23, 3.8, 26.18], [-13.15, 1.81, 28.78], [-14.36, 5.6, 29.53], [-0.09, 0.29, 28.15], [-0.61, 5.54, 52.96], [-14.22, 5.57, 52.59], [-14.83, 1.77, 52.59], [-14.52, 7.42, 51.15], [-14.52, 3.67, 51.1], [-0.56, 7.4, 49.75], [-12.59, 7.45, 49.75], [-12.54, 5.55, 48.04], [-0.62, 5.55, 48.03], [-14.53, 1.85, 46.48], [-14.52, 5.5, 46.49], [-14.53, 3.68, 45.04], [-14.54, 7.43, 45.03], [-12.5, 7.42, 43.7], [-0.67, 7.43, 43.69], [-0.61, 5.55, 41.98], [-12.54, 5.55, 41.97], [-14.53, 5.6, 40.43], [-14.52, 1.75, 40.43], [-14.53, 7.43, 38.99], [-14.54, 3.68, 38.97], [-0.57, 7.42, 37.64], [-12.6, 7.43, 37.63], [-12.54, 5.55, 35.92], [-0.62, 5.55, 35.91], [-14.54, 1.96, 34.35], [-14.51, 5.47, 34.39], [-14.5, 3.73, 32.85], [-14.52, 7.45, 33.0], [-12.6, 0.06, 31.54], [-0.66, 7.2, 31.71], [-0.23, 1.76, 30.27], [-8.56, 5.54, 52.96], [-6.27, 5.57, 52.59], [-6.88, 1.77, 52.59], [-6.57, 7.42, 51.15], [-6.57, 3.67, 51.1], [-8.51, 7.4, 49.75], [-4.64, 7.45, 49.75], [-4.59, 5.55, 48.04], [-8.57, 5.55, 48.03], [-6.58, 1.85, 46.48], [-6.57, 5.5, 46.49], [-6.58, 3.68, 45.04], [-6.59, 7.43, 45.03], [-4.55, 7.42, 43.7], [-8.62, 7.43, 43.69], [-8.56, 5.55, 41.98], [-4.59, 5.55, 41.97], [-6.58, 5.6, 40.43], [-6.57, 1.75, 40.43], [-6.58, 7.43, 38.99], [-6.59, 3.68, 38.97], [-8.52, 7.42, 37.64], [-4.65, 7.43, 37.63], [-4.59, 5.55, 35.92], [-8.57, 5.55, 35.91], [-6.6, 1.88, 34.38], [-6.57, 5.39, 34.36], [-6.62, 3.63, 32.84], [-6.57, 7.39, 33.01], [-4.54, 0.15, 31.71], [-8.5, 7.29, 31.54], [-9.81, 1.79, 30.26], [-4.59, 1.79, 52.96], [-2.29, 1.83, 52.59], [-2.91, 5.52, 52.59], [-2.6, 3.67, 51.15], [-2.6, 7.42, 51.1], [-4.54, 3.65, 49.75], [-0.66, 3.7, 49.75], [-0.61, 1.8, 48.04], [-4.59, 1.8, 48.03], [-2.61, 5.6, 46.48], [-2.6, 1.75, 46.49], [-2.61, 7.43, 45.04], [-2.61, 3.68, 45.03], [-0.57, 3.67, 43.7], [-4.65, 3.68, 43.69], [-4.59, 1.8, 41.98], [-0.62, 1.8, 41.97], [-2.61, 1.85, 40.43], [-2.6, 5.5, 40.43], [-2.61, 3.68, 38.99], [-2.61, 7.43, 38.97], [-4.55, 3.67, 37.64], [-0.67, 3.68, 37.63], [-0.61, 1.8, 35.92], [-4.59, 1.8, 35.91], [-2.62, 5.57, 34.38], [-2.58, 1.8, 34.38], [-2.6, 7.43, 33.0], [-2.6, 3.68, 32.89], [-0.59, 3.81, 31.46], [-4.63, 3.56, 31.46], [-5.03, 5.6, 30.24], [-12.54, 1.79, 52.96], [-10.24, 1.83, 52.59], [-10.86, 5.52, 52.59], [-10.55, 3.67, 51.15], [-10.55, 7.42, 51.1], [-12.49, 3.65, 49.75], [-8.61, 3.7, 49.75], [-8.56, 1.8, 48.04], [-12.54, 1.8, 48.03], [-10.56, 5.6, 46.48], [-10.55, 1.75, 46.49], [-10.56, 7.43, 45.04], [-10.56, 3.68, 45.03], [-8.52, 3.67, 43.7], [-12.6, 3.68, 43.69], [-12.54, 1.8, 41.98], [-8.57, 1.8, 41.97], [-10.56, 1.85, 40.43], [-10.55, 5.5, 40.43], [-10.56, 3.68, 38.99], [-10.56, 7.43, 38.97], [-12.5, 3.67, 37.64], [-8.62, 3.68, 37.63], [-8.56, 1.8, 35.92], [-12.54, 1.8, 35.91], [-10.56, 5.64, 34.33], [-10.55, 1.71, 34.34], [-10.55, 7.42, 32.79], [-10.56, 3.67, 32.96], [-8.63, 3.69, 31.45], [-12.49, 3.66, 31.46], [-11.28, 5.54, 30.28]], "largest_force_eV_per_A": 0.06}, "notes_on_the_results": {"known_limit": "Our DFT code often warns that a k-mesh, which is shifted off Γ, lacks the crystal's symmetry. For 107 bulk crystals with that warning, the HSE06 gaps were within 0.1 eV of VASP's. Its effect on the slabs is untested. ", "warnings": ["The slab of Ag₂ZnSnS₄ carries a field, by which its levels are put 0.20 eV lower at the interface than in its middle. The values are less sure for that.", "Ag₂ZnSnS₄'s bare levels, and so the dipole, are those of its partly filled plane, and may be far from a real surface's. So may the line-up, where the crystals hardly bond.", "The joined cell has rearranged, moving an atom of K in K₂Pt by 1.6 Å and an atom of Ag in Ag₂ZnSnS₄ by 1.3 Å, and another search could end elsewhere.", "The crystals have begun to react or mix, and the values include that. These atoms have lost at least half of their shortest bonds to their own crystal, and are bonded to the other: 1 K of K₂Pt (from Pt to Ag)."]}, "run_times": ["structure search with the learned potential PET-MAD and D3 (209 atoms): 581 s on 16 vCPUs (AMD EPYC).", "r²SCAN+rVV10 potentials and edges of a bulk crystal in our DFT code, 2 runs (3 to 8 atoms): 5 to 7 s each on 16 vCPUs (AMD EPYC).", "HSE06 band edges of a bulk crystal in our DFT code, 2 runs (3 to 8 atoms): 7 to 12 s each on 16 vCPUs (AMD EPYC).", "r²SCAN+rVV10 relaxation of a slab in our DFT code, 3 runs (81 to 209 atoms): 86 to 956 s each on 16 vCPUs (AMD EPYC, Intel Xeon).", "r²SCAN+rVV10 single point of a slab in our DFT code (209 atoms): 595 s on 60 vCPUs (Intel Xeon).", "r²SCAN+rVV10 single point of a slab in our DFT code, 2 runs (81 to 128 atoms): 106 to 188 s each on 16 vCPUs (Intel Xeon)."]}